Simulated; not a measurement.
{"title": "Diffusion of Cl through Ag, as an interstitial", "series": ["Cl in elemental metals, between the sites", "Light impurities in Ag, between the sites"], "method": "Plane-wave PAW DFT in VASP 6.6.1, in a neutral periodic cell of the ideal crystal, of fixed size, with no spin–orbit coupling. The supercells have no spin, though PBEsol tested the guest's main structures for a moment. The learned potentials PET-MAD-S 1.6 and PET-OMat-S 1.0 proposed structures and shaped the optimiser's steps, and give none of the values. r²SCAN relaxed them with quicker settings: a coarse 2×2×2 k-mesh, a smearing of 0.2 eV, a cutoff of 400 eV, and softer PAW datasets, some with fewer semicore shells. Those also gave the guest's force constants, by central differences with the host held still. Its final energies are single points at 500 eV, with the recommended or harder datasets, on a 5×5×5 mesh in the coarse mesh's density (Harris's energy), extrapolated from a smearing of 0.1 eV to none. For those each structure was given any symmetry that it had within 0.1 Å, and stretched to those datasets' lattice, which was relaxed at 800 eV. r²SCAN+rVV10, PBEsol and RPBE gave single points at those structures on the coarse mesh, stretched to each one's own lattice (for r²SCAN+rVV10 only to first order, by the pressure), and take r²SCAN's correction for the mesh and its force constants. Each relaxed its own gases and elements.", "search": "Between them the potentials found 6 forms and tried 39 paths. r²SCAN's runs on those that could matter numbered 4 for single points, 1 for relaxations and 1 for searches for saddles. Each new saddle that converged was followed down to its ends. Twenty random cases were searched again, harder and from another seed but with the same potentials. They gave no path that was over 0.02 eV (1%) lower. The guest may push out a host atom that stays near, but the crystal has no other defect. In a real film, grain boundaries are often much faster than the lattice.", "definitions": "A migration barrier is the highest saddle of the lowest path found on which the guest can travel without end in those directions, over its lowest form. Directions are on the conventional cell's three axes. The diffusivity is a lone interstitial's, from harmonic transition-state theory for each hop found, summed over the crystal's network of them. It counts only the guest's own vibrations, and leaves out the host's, tunnelling, recrossing, expansion, melting and changes of phase. The theory fails where a barrier is under a few kT, and an error of 0.1 eV is 0.75 decades at 400 °C. The activation energy and D₀ are those of the tangent to ln D against 1/kT. The permeability is the interstitials' steady flux times a film's thickness, with 1 bar of each named gas on one side and no guest on the other. It assumes a dilute solution, surfaces in equilibrium with the gases, and that no compound of the guest forms, so under a reactive gas it's only a coefficient, to be scaled down to the guest's real activity. A relaxation volume is the defect's swelling of the crystal at a fixed shape: the rise in the cell's pressure times its volume, over the bulk modulus for an even scaling of the perfect crystal. A free crystal's can differ much where the crystal is anisotropic or its atoms shift under pressure, and a small one even in sign. The strain energy is roughly what the even swelling would release, and hasn't been taken off.", "known_errors": "We found no sound measurement for this sort of guest and host, so these values are unchecked. In tests, a still finer mesh moved barriers by up to 0.04 eV (3%) in eight cases, harder datasets at 600 eV by up to 0.01 eV (1%) in six, and a self-consistent density by as much in five. The fine mesh's own correction can be 0.2 eV (about 10%), so the path that the coarse one chose may not be quite the lowest. The cell's size wasn't tested. Relaxation volumes come from the coarse mesh, and were up to 12% off for five interstitials, and probably about 20% for copper's vacancy, though one doubtful test gave 50%. A hop that seemed to lie well under the highest had only one single point, which can miss its top.", "host": {"name": "Ag", "structure": "face-centred cubic", "space_group": "Fm-3m (225)", "r²SCAN lattice constants, Å": [4.106, 4.106, 4.106], "r²SCAN bulk modulus, under a uniform stretch with no relaxation, GPa": 104, "supercell": "108 sites, about 12 Å or more from their images"}, "traps": "In r²SCAN, a vacancy binds this guest by 2.87 eV. With vacancies in equilibrium, r²SCAN has only about 10^-16 of the guests as interstitials at 400 °C. So a measured diffusivity would be that much lower, unless the guest moves faster with vacancies, which wasn't calculated. Such traps lower the effective diffusivity, but not the steady permeation by interstitials.", "values": {"migration barrier in all three dimensions, eV": {"static": {"r²SCAN": 0.29, "r²SCAN+rVV10": 0.3, "PBEsol": 0.28, "RPBE": 0.19}, "with zero-point energies": {"r²SCAN": 0.28, "r²SCAN+rVV10": 0.29, "PBEsol": 0.27, "RPBE": 0.18}}, "agreement": "r²SCAN, r²SCAN+rVV10, PBEsol and RPBE put the lowest static barrier from 0.19 to 0.30 eV, a spread of 38% of r²SCAN's value. Only r²SCAN is at its own minimum and saddle, which may explain part of that.", "diffusivity": {"log₁₀ D, with D in m²/s": {"100 °C": {"r²SCAN": -10.3, "r²SCAN+rVV10": -10.5, "PBEsol": -10.1, "RPBE": -9.0}, "400 °C": {"r²SCAN": -8.5, "r²SCAN+rVV10": -8.7, "PBEsol": -8.5, "RPBE": -7.8}, "800 °C": {"r²SCAN": -7.7, "r²SCAN+rVV10": -7.8, "PBEsol": -7.7, "RPBE": -7.3}}, "activation energy at 400 °C, eV": {"r²SCAN": 0.29, "r²SCAN+rVV10": 0.3, "PBEsol": 0.28, "RPBE": 0.19}, "log₁₀ D₀ at 400 °C, with D₀ in m²/s": {"r²SCAN": -6.4, "r²SCAN+rVV10": -6.4, "PBEsol": -6.4, "RPBE": -6.4}}, "log₁₀ of the permeability, in atoms m⁻¹ s⁻¹": {"under Cl₂": {"100 °C": {"r²SCAN": -13.9, "r²SCAN+rVV10": -14.1, "PBEsol": -18.3, "RPBE": -13.8}, "400 °C": {"r²SCAN": 0.3, "r²SCAN+rVV10": 0.2, "PBEsol": -2.1, "RPBE": 0.4}, "800 °C": {"r²SCAN": 6.9, "r²SCAN+rVV10": 6.9, "PBEsol": 5.4, "RPBE": 7.0}}, "under HCl and H₂": {"100 °C": {"r²SCAN": -27.2, "r²SCAN+rVV10": -27.3, "PBEsol": -31.1, "RPBE": -26.2}, "400 °C": {"r²SCAN": -7.3, "r²SCAN+rVV10": -7.3, "PBEsol": -9.4, "RPBE": -6.7}, "800 °C": {"r²SCAN": 2.0, "r²SCAN+rVV10": 2.0, "PBEsol": 0.7, "RPBE": 2.4}}}}, "the lowest form, in r²SCAN": {"form": "The guest lies 2.05 Å from the nearest site, which is one of Ag.", "guest's nearest atoms' distances, Å": {"Ag": [2.5, 2.5, 2.5, 2.5, 2.5, 2.5]}, "guest's Bader charge, e": -0.56, "guest's Bader volume, Å³": 16.4, "quanta of the guest's vibrations, meV": [29, 29, 29], "relaxation volume, Å³": 32.6, "strain energy of the fixed cell, eV": 0.18, "atoms around the guest (x y z from it, Å)": "Ag 0.00 0.00 -2.50; Ag 0.00 0.00 2.50; Ag -2.50 0.00 0.00; Ag 2.50 0.00 0.00; Ag 0.00 -2.50 0.00; Ag 0.00 2.50 0.00; Ag -2.07 -2.07 -2.07; Ag -2.07 2.07 -2.07"}, "the highest saddle for travel in all three dimensions, in r²SCAN": {"on a hop in which": "the guest moves 1.77 Å", "form": "The guest lies 1.7 Å from the nearest site, which is one of Ag.", "guest's nearest atoms' distances, Å": {"Ag": [2.36, 2.36, 2.36, 2.47]}, "guest's Bader charge, e": -0.51, "guest's Bader volume, Å³": 17.0, "quanta of the guest's vibrations across the path, meV": [35, 35], "relaxation volume, Å³": 34.2, "strain energy of the fixed cell, eV": 0.2, "atoms around the guest (x y z from it, Å)": "Ag -1.17 -1.17 1.68; Ag 1.68 -1.17 -1.17; Ag -1.17 1.68 -1.17; Ag 1.43 1.43 1.43; Ag -0.86 -0.86 -2.96; Ag -2.96 -0.86 -0.86; Ag -0.86 -2.96 -0.86; Ag 1.21 1.21 -2.95; Ag -2.95 1.21 1.21; Ag 1.21 -2.95 1.21"}, "path": {"about": "These hops can be repeated without end, with any steps between forms that differ by under 0.35 Å, which are taken to have no barrier and aren't listed. Energies here are r²SCAN's with the quicker settings, which can be 0.1 eV or more off, over form A, which is the lowest. A form with no energy wasn't fully relaxed in DFT, and its shape may be a learned potential's.", "forms": {"A": {"energy, eV": 0.0, "form": "The guest lies 2.05 Å from the nearest site, which is one of Ag.", "guest's nearest atoms' distances, Å": {"Ag": [2.5, 2.5, 2.5, 2.5, 2.5, 2.5]}}, "B": {"energy, eV": null, "form": "The guest lies 1.77 Å from the nearest site, which is one of Ag.", "guest's nearest atoms' distances, Å": {"Ag": [2.37, 2.37, 2.37, 2.38]}}}, "hops": [{"from": "A", "to": "B", "in which": "the guest moves 1.77 Å", "top, eV": 0.31}, {"from": "B", "to": "A", "in which": "the guest moves 1.77 Å", "top, eV": 0.31}]}, "run_times": ["a perfect crystal, relaxed in r²SCAN in VASP, 3 runs (1 atoms): 24 to 101 s each on 32 vCPUs (AMD EPYC).", "a perfect crystal, relaxed in PBEsol in VASP, 2 runs (1 atoms): 40 to 52 s each on 32 vCPUs (AMD EPYC).", "a perfect crystal, relaxed in RPBE in VASP, 2 runs (1 atoms): 54 s each on 32 vCPUs (AMD EPYC).", "a perfect crystal, relaxed in r²SCAN+rVV10 in VASP, 2 runs (1 atoms): 99 to 155 s each on 32 vCPUs (AMD EPYC, Intel Xeon).", "a reference gas, relaxed in r²SCAN in VASP, with its vibrations, 3 runs (2 atoms): 197 to 272 s each on 16 vCPUs (AMD EPYC).", "a reference gas, relaxed in PBEsol in VASP, with its vibrations, 3 runs (2 atoms): 118 to 195 s each on 16 vCPUs (AMD EPYC).", "a reference gas, relaxed in RPBE in VASP, with its vibrations, 3 runs (2 atoms): 90 to 118 s each on 16 vCPUs (AMD EPYC).", "a reference gas, relaxed in r²SCAN+rVV10 in VASP, with its vibrations, 3 runs (2 atoms): 550 to 918 s each on 16 vCPUs (AMD EPYC).", "single points in r²SCAN and r²SCAN+rVV10 in VASP, with Bader charges by critic2, and r²SCAN's levels on the fine mesh, 3 runs (108 to 109 atoms): 1,866 to 3,775 s each on 32 vCPUs (AMD EPYC).", "a PBEsol single point in VASP, on the coarse mesh, 3 runs (108 to 109 atoms): 661 to 694 s each on 16 vCPUs (AMD EPYC, Intel Xeon).", "a RPBE single point in VASP, on the coarse mesh, 3 runs (108 to 109 atoms): 936 to 987 s each on 16 vCPUs (AMD EPYC, Intel Xeon).", "a search for forms and paths with the learned potential PET-MAD-S 1.6, which only proposes structures (109 atoms): 572 s on 8 vCPUs (AMD EPYC).", "a search for forms and paths with the learned potential PET-OMat-S 1.0, which only proposes structures (109 atoms): 305 s on 8 vCPUs (AMD EPYC).", "the choice of the next runs, with any further paths from the learned potential PET-MAD-S 1.6, 3 runs: 2 to 3 s each on 4 vCPUs (AMD EPYC, Intel Xeon).", "a r²SCAN single point in VASP, to screen a proposed structure, 4 runs (109 atoms): 512 to 918 s each on 16 vCPUs (AMD EPYC, Intel Xeon).", "a r²SCAN relaxation in VASP, with the guest's force constants (109 atoms): 1,261 s on 32 vCPUs (AMD EPYC).", "a r²SCAN search for a saddle in VASP, with the guest's force constants and a descent to its ends (109 atoms): 5,257 s on 32 vCPUs (Intel Xeon).", "PBEsol single points in VASP, with and without spin, 2 runs (109 atoms): 1,911 to 1,932 s each on 16 vCPUs (Intel Xeon)."]}